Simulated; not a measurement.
{"formula": "Fr2AgF4", "space_group": "Cmce", "property": "band gap", "method": {"name": "HSE06, without phonons or spin–orbit coupling, but for the values that name the coupling", "program": "dft", "known_error": "We have no test on such magnets, and in our tests on 44 magnetic insulators of 3d metals HSE06 missed the measured gap by 0.7 eV on average."}, "notes": ["The least direct gap is taken within one spin.", "HSE06's band edges were sought on its k-mesh, at points where the ground state's bands lie at or near their edges, and where its own levels pointed to a narrower gap. So a place that symmetry doesn't fix is usually taken from those bands, and is only rough.", "That is with the moments along c, and is only an estimate, since a magnet's band edges may be other states in the two methods.", "Coordinates of k are in the reciprocal axes of the conventional cell.", "The remaining notes are on the crystal's structure and ground state.", "Nearly all the compounds of Fr from which the hull is built are copies of like elements' compounds, so a missing competing phase is likelier than usual.", "r²SCAN can choose the wrong magnetic order, or give one to a crystal that really has none."], "caution": "The crystal's structure or ground state is in some doubt; see the notes after the results.", "values": {"band_gap_eV": 2.51, "gap_type": "between opposite spins", "valence_top_at": "Γ", "conduction_bottom_at": "zone-boundary point k = (1, 0, 0.5)", "least_direct_gap_eV": 3.0, "least_direct_gap_at": "near k = (0.05, 0.28, 0.13)", "band_gap_with_spin_orbit_eV": 2.5, "sizes_of_the_largest_moments_within_atomic_spheres_μB": {"Ag": 0.6, "F": 0.1}}, "structure": {"cell": {"a": 14.652, "b": 6.524, "c": 6.524}, "sites": [["Fr", "8d", 0.3562, 0, 0], ["Ag", "4a", 0, 0, 0], ["F", "8d", 0.1452, 0, 0], ["F", "8f", 0, 0.2285, 0.2285]], "relaxed_in": "r²SCAN", "starting_structure": "a guess, made by putting other elements into another crystal's structure, with its cell estimated from like compounds, by learned potentials and a fit to DFT's volumes"}, "ground_state": {"method": "r²SCAN", "program": "dft", "energy_above_hull_meV_per_atom": 0, "band_gap_eV": 0.85, "band_gap_with_spin_orbit_eV": 0.83, "magnetic_order": "ferromagnetic", "kind_of_order_is_decided_in_this_method": false}, "notes_on_the_results": {"notes": ["The valence top is in the majority spin, and the conduction bottom in the other.", "The gap with spin–orbit coupling is HSE06's, less the 0.01 eV that the coupling takes from the gap in r²SCAN on this structure.", "The remaining notes are on the crystal's structure and ground state.", "The magnetic order is undecided, since the lowest states are too close to rank with confidence."]}, "run_times": {"this_property": ["HSE06 single point with band energies (14 atoms, 36 k-points, bands at 6 k-points, spin-polarised): 53 s on 32 vCPUs (Intel Xeon)."]}}